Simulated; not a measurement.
{"title": "Ordered monolayers of R–PO(OH)₂ (R = octadecyl) on bare Pt(111)", "method": "Plane-wave PAW DFT in VASP 6.6.1, at 0 K with no vibrations. rev-vdW-DF2 relaxed the structures, and r²SCAN+rVV10, optB88-vdW and BEEF-vdW are single points on those. The three vdW-DFs use VASP's recommended PAW datasets at 500 eV, and r²SCAN+rVV10 harder ones at 600 eV. The single points have real-space projectors, a dipole correction and on a metal a finer mesh of k-points than the relaxations. Smearing is Gaussian, of 0.15 eV on a metal and otherwise 0.03, and energies are extrapolated to none. At each density, rigid molecules with extended chains were packed from random starts, the learned potential PET-MAD-S with D3 relaxed and varied the best of those, and DFT relaxed the lowest few. The free molecule is the lowest of up to four conformers, with its chain extended.", "known_errors": "This kind of calculation missed our marks against measured monolayers, each of which was compared at its measured density, or else at the one with the lowest energy per molecule. For 33 layers the change of work function was off by 0.5 to 0.6 eV (69 to 87%, by the functional), mostly too negative, which is about as poor as guessing one value. Only 8 of those were measured from a clean face, and there rev-vdW-DF2 was off by 0.4 eV (56%). The tilts of 22 were off by 23° (109%), mostly too large. The thicknesses of 13 were off by 18%, and the densities of 18 by 19%, both mostly too small. The energies are unchecked. A second, harder search of 55 random layers found a packing over 0.1 eV lower for 3 of them, by up to 0.3 eV (16%). It moved their changes of work function, which depend strongly on the packing, by about 0.14 eV (12%) on average, and by up to 1.6 eV. Finer k-points moved 16 layers' energies by at most 0.02 eV (0.3% on average). The layer is a perfect crystal with at most three molecules in its cell, on a flat face. So small a cell can space the heads unevenly, which overstates a layer's crowding. A real layer has disordered chains, domains and pinholes, and may rebuild the face, as thiolates do on Cu, Ag and Au by binding adatoms. The search started from the stated form of the head, with acidic protons free to move, so another form may be lower. No barrier to forming the layer, or to its falling apart, was calculated. The energies leave out the entropy that a gas loses on binding, and any solvent, so they don't by themselves say which density forms. ", "face": {"name": "bare Pt(111)", "made": "The slab was cut from the bulk crystal, with 4 atomic layers. The lowest 2 are held at the bulk's places. It keeps the lattice constants of r²SCAN+rVV10, and was relaxed again in each layer's own cell."}, "molecule": {"formula": "C₁₈H₃₉O₃P", "smiles": "OP(=O)(O)CCCCCCCCCCCCCCCCCC", "R": "octadecyl"}, "equation": "R–PO(OH)₂ → RPO₃* + H₂", "notation": "* marks what is on the face, and a negative energy is downhill from the clean face and the gas. A tilt is from the face's normal, and the thickness runs from the clean face's highest atom to each molecule's highest, both other than H, and is averaged over the cell's molecules. The change of work function is that of the vacuum level over the face, against that under the slab.", "layers": [{"molecules_per_nm²": 5.0, "area_per_molecule_Å²": 20.0, "molecules_in_the_cell": 1, "k_points": "10×10", "energy_of_the_equation_per_molecule_eV": {"rev-vdW-DF2": -1.18, "r²SCAN+rVV10": -1.44, "optB88-vdW": -1.88, "BEEF-vdW": -0.13}, "energy_per_area_in_rev-vdW-DF2_eV_per_nm²": -5.9, "change_of_work_function_eV": {"rev-vdW-DF2": -1.78, "r²SCAN+rVV10": -1.65, "optB88-vdW": -1.68, "BEEF-vdW": -1.53}, "work_function_of_the_clean_slab_eV": {"rev-vdW-DF2": 5.99, "r²SCAN+rVV10": 5.84, "optB88-vdW": 5.99, "BEEF-vdW": 5.92}, "tilt_of_each_tail_degrees": [32], "thickness_Å": 22.4, "gauche_bonds_within_the_cell's_tails": 0, "each_molecule's_bonds_to_the_face_Å": ["O–Pt 2.05, O–Pt 2.06, O–Pt 2.08"], "packings_relaxed_with_the_potential": 67, "DFT's_other_packings_above_it_eV_per_molecule": [0.0, 0.01]}, {"molecules_per_nm²": 4.28, "area_per_molecule_Å²": 23.4, "molecules_in_the_cell": 2, "k_points": "4×9", "energy_of_the_equation_per_molecule_eV": {"rev-vdW-DF2": -1.32, "r²SCAN+rVV10": -1.56, "optB88-vdW": -1.99, "BEEF-vdW": -0.44}, "energy_per_area_in_rev-vdW-DF2_eV_per_nm²": -5.6, "change_of_work_function_eV": {"rev-vdW-DF2": -1.56, "r²SCAN+rVV10": -1.44, "optB88-vdW": -1.47, "BEEF-vdW": -1.32}, "work_function_of_the_clean_slab_eV": {"rev-vdW-DF2": 5.98, "r²SCAN+rVV10": 5.84, "optB88-vdW": 5.98, "BEEF-vdW": 5.92}, "tilt_of_each_tail_degrees": [41, 43], "thickness_Å": 20.1, "gauche_bonds_within_the_cell's_tails": 0, "each_molecule's_bonds_to_the_face_Å": ["O–Pt 2.07, O–Pt 2.08, O–Pt 2.09", "O–Pt 2.05, O–Pt 2.07, O–Pt 2.07"], "packings_relaxed_with_the_potential": 80, "DFT's_other_packings_above_it_eV_per_molecule": [0.16, 0.18]}, {"molecules_per_nm²": 3.75, "area_per_molecule_Å²": 26.7, "molecules_in_the_cell": 1, "k_points": "8×9", "energy_of_the_equation_per_molecule_eV": {"rev-vdW-DF2": -1.26, "r²SCAN+rVV10": -1.46, "optB88-vdW": -1.92, "BEEF-vdW": -0.58}, "energy_per_area_in_rev-vdW-DF2_eV_per_nm²": -4.7, "change_of_work_function_eV": {"rev-vdW-DF2": -1.43, "r²SCAN+rVV10": -1.33, "optB88-vdW": -1.37, "BEEF-vdW": -1.21}, "work_function_of_the_clean_slab_eV": {"rev-vdW-DF2": 5.99, "r²SCAN+rVV10": 5.84, "optB88-vdW": 6.0, "BEEF-vdW": 5.93}, "tilt_of_each_tail_degrees": [48], "thickness_Å": 18.6, "gauche_bonds_within_the_cell's_tails": 0, "each_molecule's_bonds_to_the_face_Å": ["O–Pt 2.06, O–Pt 2.07, O–Pt 2.10"], "packings_relaxed_with_the_potential": 80, "DFT's_other_packings_above_it_eV_per_molecule": [0.02, 0.04]}], "between_the_densities": {"molecules_per_nm²_with_the_lowest_energy_per_molecule": {"rev-vdW-DF2": 4.28, "r²SCAN+rVV10": 4.28, "optB88-vdW": 4.28, "BEEF-vdW": 3.75}, "one_density_is_within_0.05_eV_of_the_lowest_in_every_method": false, "energy_of_each_added_molecule_eV": {"from 3.75 to 4.28 per nm²": {"rev-vdW-DF2": -1.7, "r²SCAN+rVV10": -2.3, "optB88-vdW": -2.5, "BEEF-vdW": 0.6}, "from 4.28 to 5.00 per nm²": {"rev-vdW-DF2": -0.4, "r²SCAN+rVV10": -0.7, "optB88-vdW": -1.2, "BEEF-vdW": 1.7}}, "note": "An added molecule's energy is a small difference between two layers, which magnifies their errors several times."}, "structure_of_one_layer": {"molecules_per_nm²": 5.0, "cell_Å": [[-4.163, 2.404, 0.0], [0.0, -4.807, 0.0], [0.0, 0.0, 54.0]], "atoms_Å": ["Pt -1.39 -0.80 1.00 held", "Pt 0.00 -1.60 3.27 held", "Pt -2.77 0.00 5.52", "Pt -1.37 -0.81 7.83", "Pt -2.78 1.60 1.00 held", "Pt -1.39 0.80 3.27 held", "Pt -4.16 2.40 5.57", "Pt -2.77 -3.19 7.86", "Pt 0.00 -3.21 1.00 held", "Pt -2.78 -1.60 3.27 held", "Pt -1.38 -2.40 5.57", "Pt -4.17 -0.80 7.84", "O -2.76 1.48 9.93", "P -2.76 -0.02 10.36", "O -1.48 -0.75 9.88", "O -4.06 -0.75 9.90", "C -2.73 -0.13 12.15", "C -1.44 0.37 12.81", "C -1.34 -0.10 14.26", "C -0.07 0.33 14.99", "C 0.00 -0.23 16.41", "C 1.27 0.16 17.17", "C 1.33 -0.45 18.57", "C 2.60 -0.08 19.34", "C 2.67 -0.72 20.73", "C 3.94 -0.37 21.50", "C 4.01 -1.01 22.89", "C 5.27 -0.66 23.66", "C 5.34 -1.31 25.04", "C 6.60 -0.96 25.83", "C 6.65 -1.62 27.21", "C 7.89 -1.27 28.02", "C 7.91 -1.92 29.40", "C 9.12 -1.54 30.24", "H -2.87 -1.21 12.35", "H -3.63 0.39 12.55", "H -0.58 0.01 12.22", "H -1.40 1.48 12.75", "H -2.22 0.25 14.83", "H -1.40 -1.21 14.27", "H -0.01 1.43 15.01", "H 0.81 -0.01 14.41", "H -0.89 0.10 16.98", "H -0.06 -1.34 16.36", "H 1.33 1.26 17.25", "H 2.16 -0.15 16.59", "H 1.26 -1.55 18.49", "H 0.44 -0.14 19.15", "H 3.49 -0.39 18.75", "H 2.66 1.02 19.44", "H 2.60 -1.82 20.63", "H 1.78 -0.42 21.32", "H 4.00 0.73 21.61", "H 4.82 -0.67 20.91", "H 3.94 -2.11 22.78", "H 3.12 -0.71 23.48", "H 5.34 0.44 23.77", "H 6.16 -0.95 23.07", "H 5.27 -2.41 24.93", "H 4.45 -1.01 25.63", "H 6.67 0.14 25.94", "H 7.49 -1.26 25.25", "H 5.74 -1.33 27.78", "H 6.58 -2.72 27.09", "H 7.95 -0.17 28.14", "H 8.79 -1.56 27.46", "H 6.98 -1.65 29.95", "H 7.87 -3.02 29.28", "H 9.12 -2.05 31.22", "H 10.06 -1.81 29.73", "H 9.15 -0.46 30.43"]}, "run_times": ["rev-vdW-DF2 relaxation of a molecule in VASP, with the learned potential PET-MAD-S choosing the steps, 3 runs (61 atoms): 573 to 789 s each on 32 vCPUs (AMD EPYC).", "single points of a molecule in VASP, in rev-vdW-DF2, optB88-vdW, BEEF-vdW (61 atoms): 480 s on 32 vCPUs (AMD EPYC).", "single points of a molecule in VASP, in r²SCAN+rVV10 (61 atoms): 666 s on 32 vCPUs (Intel Xeon).", "rev-vdW-DF2 relaxation of a molecule in VASP, with the learned potential PET-MAD-S choosing the steps (2 atoms): 160 s on 8 vCPUs (AMD EPYC).", "single points of a molecule in VASP, in rev-vdW-DF2, optB88-vdW, BEEF-vdW (2 atoms): 206 s on 8 vCPUs (AMD EPYC).", "single points of a molecule in VASP, in r²SCAN+rVV10 (2 atoms): 183 s on 8 vCPUs (AMD EPYC).", "search over packings with the learned potential PET-MAD-S and D3, 2 runs (71 to 75 atoms): 269 to 355 s each on 16 vCPUs (AMD EPYC, Intel Xeon).", "rev-vdW-DF2 relaxation in VASP, with the learned potential PET-MAD-S choosing the steps, 9 runs (71 to 146 atoms): 1,098 to 15,333 s each on 32 vCPUs (AMD EPYC, Intel Xeon).", "rev-vdW-DF2 relaxation in VASP, with the learned potential PET-MAD-S choosing the steps, 7 runs (12 to 28 atoms): 599 to 2,173 s each on 16 vCPUs (AMD EPYC, Intel Xeon).", "single points in VASP, in rev-vdW-DF2, optB88-vdW, BEEF-vdW, 4 runs (71 to 146 atoms): 1,927 to 4,854 s each on 32 vCPUs (AMD EPYC, Intel Xeon).", "single points in VASP, in r²SCAN+rVV10, 6 runs (12 to 146 atoms): 2,600 to 12,125 s each on 32 vCPUs (AMD EPYC, Intel Xeon).", "single points in VASP, in rev-vdW-DF2, with spin, 3 runs (71 to 146 atoms): 892 to 2,822 s each on 32 vCPUs (AMD EPYC, Intel Xeon).", "single points in VASP, in rev-vdW-DF2, optB88-vdW, BEEF-vdW, 4 runs (12 to 28 atoms): 1,770 to 3,042 s each on 16 vCPUs (AMD EPYC, Intel Xeon).", "search over packings with the learned potential PET-MAD-S and D3 (146 atoms): 502 s on 32 vCPUs (Intel Xeon)."]}